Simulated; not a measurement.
{"series": "Adsorption of COS on α-Al₂O₃(0001)", "what_changes": "how the surface is ended", "about": "These values are gathered from the members' own records, and the series may have further members that aren't given here. A pair of members is compared in the methods that have both. The methods disagree on it if two put it in opposite orders, each by more than any stated margin, and it's otherwise too close to tell if one is within that margin. Signs are counted likewise. A percentage is null where the mean size is within the margin. Agreement between methods doesn't show that they're right.", "quantities": [{"quantity": "adsorption energy, in eV", "methods_and_checks": ["Plane-wave PAW DFT, with one adsorbate in a periodic slab's cell. A learned potential proposed the poses, r²SCAN+rVV10 relaxed the best, and the other functionals took its lowest structure, which they relaxed again on metals and left as it was elsewhere, so another form may be lower in them. Each value is for the lowest structure found in which the adsorbate stays whole, counted from the clean slab and the free adsorbate, and is negative for binding. A member that reacted in every start, or in effect in its lowest structure, is missing. Reactions weren't searched for and no barrier was calculated, so a member with no remark on a lower product may be only metastable too. Members can also differ in their cell, as each one's coverage shows, and unlike surfaces in their slab's thickness and in how fully they're ended."], "members": [{"member": "bare α-Al₂O₃(0001)", "note": "0.7 per nm²; C bonded to the surface's O at 1.37 Å; its class is unchecked against measurements", "r²SCAN+rVV10": -1.5, "rev-vdW-DF2": -1.37, "RPBE-D3": -1.16, "HSE06-D3": -1.59, "ωB97M-V": -1.51}, {"member": "fluorinated α-Al₂O₃(0001), with 15.3 bridging F per nm²", "note": "0.7 per nm²; no bond to the surface; its class is unchecked against measurements", "r²SCAN+rVV10": -0.2, "rev-vdW-DF2": -0.17, "RPBE-D3": -0.2, "HSE06-D3": -0.25, "ωB97M-V": -0.21}, {"member": "hydroxylated α-Al₂O₃(0001), with 15.3 bridging OH per nm²", "note": "0.7 per nm²; hydrogen-bonded; its class is unchecked against measurements", "r²SCAN+rVV10": -0.34, "rev-vdW-DF2": -0.3, "RPBE-D3": -0.35, "HSE06-D3": -0.39, "ωB97M-V": -0.37}], "agreement": {"margin": 0.05, "all methods": {"on_each_member's_sign": {"agree": 3, "disagree": 0}, "on_each_pair's_order": {"agree": 3, "disagree": 0}}, "rev-vdW-DF2 against r²SCAN+rVV10": {"on_each_member's_sign": {"agree": 3, "disagree": 0}, "on_each_pair's_order": {"agree": 3, "disagree": 0}, "mean_difference": 0.0667, "mean_absolute_difference_as_percent_of_the_mean_size": 9.8, "mean_absolute_difference_in_changes_between_members_as_percent_of_their_mean_size": 7.7}, "RPBE-D3 against r²SCAN+rVV10": {"on_each_member's_sign": {"agree": 3, "disagree": 0}, "on_each_pair's_order": {"agree": 3, "disagree": 0}, "mean_difference": 0.11, "mean_absolute_difference_as_percent_of_the_mean_size": 17.2, "mean_absolute_difference_in_changes_between_members_as_percent_of_their_mean_size": 26.9}, "HSE06-D3 against r²SCAN+rVV10": {"on_each_member's_sign": {"agree": 3, "disagree": 0}, "on_each_pair's_order": {"agree": 3, "disagree": 0}, "mean_difference": -0.0633, "mean_absolute_difference_as_percent_of_the_mean_size": 9.3, "mean_absolute_difference_in_changes_between_members_as_percent_of_their_mean_size": 3.1}, "ωB97M-V against r²SCAN+rVV10": {"on_each_member's_sign": {"agree": 3, "disagree": 0}, "on_each_pair's_order": {"agree": 3, "disagree": 0}, "mean_difference": -0.0167, "mean_absolute_difference_as_percent_of_the_mean_size": 2.5, "mean_absolute_difference_in_changes_between_members_as_percent_of_their_mean_size": 1.5}}}]}